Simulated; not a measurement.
{"formula": "Ba3Pb2SbO9", "space_group": "P-1", "property": "plasma frequency and Fermi velocity", "method": {"name": "r²SCAN", "program": "The DFT code and BoltzTraP2 26.3.1", "known_error": "In our tests on 28 metals, its plasma frequencies missed the measured ones by 13% in the median and were mostly too high, most of all in the magnets Fe and FeSn, at 1.7 and 2.6 times the measured."}, "notes": ["BoltzTraP2 interpolated the bands from 218 irreducible k-points. The sums over the Fermi surface are at 300 K, without spin–orbit coupling. The plasma frequency is Drude's, unscreened. All electrons are taken to have one mean free path λ, which isn't calculated. Correlations that make electrons heavier are left out."], "caution": "The crystal's structure or ground state is in some doubt; see the notes after the results.", "structure": {"cell": {"a": 6.019, "b": 6.021, "c": 13.559, "alpha": 77.19, "beta": 77.28, "gamma": 90}, "sites": [["Ba", "2i", 0.085, 0.5838, 0.8312], ["Ba", "2i", 0.2499, 0.7507, 0.5], ["Ba", "2i", 0.4153, 0.9148, 0.1688], ["Pb", "1a", 0, 0, 0], ["Pb", "1e", 0.5, 0.5, 0], ["Pb", "2i", 0.3319, 0.332, 0.3361], ["Sb", "2i", 0.167, 0.1671, 0.6659], ["O", "2i", 0.0401, 0.5718, 0.3397], ["O", "2i", 0.0901, 0.0985, 0.8208], ["O", "2i", 0.0917, 0.0426, 0.334], ["O", "2i", 0.1983, 0.2929, 0.0024], ["O", "2i", 0.2451, 0.2362, 0.5089], ["O", "2i", 0.2952, 0.8017, 0.9977], ["O", "2i", 0.3768, 0.9085, 0.6661], ["O", "2i", 0.4159, 0.4239, 0.1683], ["O", "2i", 0.4281, 0.3796, 0.6605]], "relaxed_in": "r²SCAN", "starting_structure": "a guess, made by putting other elements into another crystal's structure, and relaxing or resizing it with learned potentials"}, "values": {"plasma_frequency_eV": 2.62, "rms_fermi_velocity_1e5_m_per_s": 7.18, "resistivity_times_mean_free_path_1e-16_ohm_m2": 54.6, "lowest_plasma_frequency_eV": 2.42, "highest_plasma_frequency_eV": 2.99, "resistivity_times_mean_free_path_along_best_axis_1e-16_ohm_m2": 47.6, "resistivity_times_mean_free_path_along_worst_axis_1e-16_ohm_m2": 59.1}, "ground_state": {"method": "r²SCAN", "program": "dft", "energy_above_hull_meV_per_atom": 0, "magnetic_order": "none"}, "notes_on_the_results": {"notes": ["The plasma frequency is 2.99 eV normal to the ab plane, 2.43 along a and 2.42 along b, with a root mean square of 2.62. On their own k-mesh, these sums have 0.080 states per eV and atom at the Fermi level.", "The resistivity times λ is 47.6 × 10⁻¹⁶ Ω m² at 2° from the normal to the ab plane, 58.7 at 4° from a and 59.1 at 3° from b, with a harmonic mean of 54.6.", "The remaining notes are on the crystal's structure and ground state.", "By the formula's charges, its Sb has a partly filled s shell, so in the real crystal those ions may split into two valences and open a gap. In our tests BaBiO₃, SrBiO₃ and BiO₂ were metals with one Bi site, but had gaps in lower forms with two."]}, "run_times": {"this_property": ["r²SCAN single point with band energies, 3 runs (30 atoms, 120 k-points): from 86 s (bands at 218 k-points) to 3.5 min (bands at 320 k-points) on 16 vCPUs (Intel Xeon), summing to 6.6 min.", "BoltzTraP2, band interpolation and Boltzmann transport, 2 runs (30 atoms, 3 bands): 3 s (91 irreducible k-points) and 3 s (218 irreducible k-points) on 4 vCPUs (Intel Xeon).", "Together these used 1.8 vCPU-hours."]}}